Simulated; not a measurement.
{"property": "cleavage with guests", "host": "NiAl", "host_structure": "B2", "plane": "(1 1 0)", "guest": "Nb on Ni sites", "coverage": "2.16 per nm², which is 1 in 4 of the plane's own cells", "series": ["The cleavage of B2 NiAl on (1 1 0), with guests on Ni sites, 1 in 4 cells", "The cleavage of B2 NiAl on (1 1 0), with Nb on Ni sites"], "definition": "The guests lie in an ordered sheet at the cut. The work of separation is the energy to part the crystal at a cut, per unit area, and so is the sum of the two new faces' energies. The rigid one moves the two sides apart with no atom relaxed, and the traction is its slope with the opening. The relaxed work's change for each guest is the guest's energy on the new face less that in the crystal, which is the segregation energy in Rice and Wang's theory of embrittlement. A negative one weakens the crystal. The number of guests is fixed, as in a fast fracture, and every cell is neutral. The relaxed work takes them from their lowest form in the crystal to their lowest on a face, and the rigid one parts the crystal as it has relaxed around them. The rigid values are those of one cut. The cut one layer further along, or one that leaves the guests on the other half, can be weaker. Other defects of the same atoms in the crystal, such as an interstitial guest beside a vacancy, weren't searched, and may be lower. The z axis is the plane's normal, so a slab's upper face is (1 1 0).", "method": "r²SCAN in VASP 6.6.1 (a patched build), on 56 sites that are 14.2 Å thick, in a cell of 7.01 × 7.01 Å at 71°, with about 12.5 Å of vacuum once they're apart. The learned potential PET-MAD ranked the plane's cuts, of which r²SCAN's lowest was taken, and searched the clean faces for a reconstruction in this cell. It then relaxed the guest from the faces' outermost Ni sites, and from each sort of Ni site in the crystal, in 22 relaxations. r²SCAN relaxed the lowest forms, and every value and structure here is DFT's. In the crystal the plane's lattice and the cell's lean were held, and its height relaxed on the coarser mesh, so the traction at no opening isn't quite zero. Moments were tried with the guest in the crystal and on a face. In the guest's relaxations, the host's own atoms were given moments only on a face whose clean form has some. Proposed forms in which a layer peels off were left out, since in a metastable crystal they begin another phase. So were clean faces on which the search's heat or hard shakes had put an atom on another element's site, or sunk one metal below another, which takes diffusion. The slab's middle, with 8 of its atoms, was held as in the crystal. The rest was relaxed on 15 k-points, and the energy is on 36 k-points, with Methfessel–Paxton smearing of 0.2 eV and, where its faces differ, a dipole correction. A relaxation had that only if the slab has a gap and its two vacuum levels differ by over 1 eV. The closed cell has the same points in the plane, and its cut was opened by lengthening its third vector, with fewer points along that as it opens, which can move the curve's tail by up to 3% of the work. All values are from plane waves to 600 eV and the PAW datasets Ni_sv_GW, Al and Nb_sv_GW. Stresses were corrected for the basis's Pulay stress. Moments, parallel on each face, were tried on any d elements among the atoms that lose bonds. A magnetic state is given if it's over 4 meV lower, so where moments are just setting in, a traction can be too high by a few per cent of the peak. PBEsol, RPBE and r²SCAN+rVV10 repeated the key energies, and the traction at r²SCAN's peak, as single points on its structures, strained to their own lattices, but for r²SCAN+rVV10, which is on r²SCAN's. The other functionals had the starting moments of r²SCAN's magnetic states, and tried no others. Bader's charges are from critic2. Neighbours are listed out to 3.02 Å, or to 1.22 times the nearest one's distance if that is more, and gaps are those on the k-mesh. There is no spin–orbit coupling, zero-point motion or temperature.", "known_errors": "Values of this sort haven't been checked against measurements. In a few tests, a finer k-mesh, a thicker slab or single points in a second code, our DFT code, moved a guest's change in the relaxed work by about 0.01 eV, or under 1% of its cell's work. A harder search of 9 random cases moved none by over 0.01 eV. Those forms are included, but a face, or a guest on a site, may have a lower one too. The changes in the rigid work and the traction depend far more on the guest's form, and on how it lies to the cut: with N in AlN, two equally low forms give the first as 0.0 and −1.0 eV. ", "change_in_the_relaxed_work_eV_per_guest": {"r2SCAN": -1.03, "PBEsol": -0.84, "RPBE": -0.73, "r2SCAN+rVV10": -1.02}, "agreement_on_that_change": "The methods agree on the sign. They span 0.3 eV, or 33% of their mean size.", "change_in_the_relaxed_work_percent": {"r2SCAN": -10.1, "PBEsol": -8.0, "RPBE": -8.5, "r2SCAN+rVV10": -8.8}, "change_in_the_rigid_work_eV_per_guest": {"r2SCAN": -0.6, "PBEsol": -0.46, "RPBE": -0.42, "r2SCAN+rVV10": -0.59}, "change_in_the_peak_traction_percent": {"r2SCAN": -4.8, "PBEsol": -4.0, "RPBE": -3.1, "r2SCAN+rVV10": -4.6}, "agreement_on_the_traction's_change": "The methods agree on the sign. They span 1.7 percentage points, or 41% of their mean size.", "relaxed_work_of_separation_J_per_m2": {"with_guests": {"r2SCAN": 3.2, "PBEsol": 3.33, "RPBE": 2.63, "r2SCAN+rVV10": 3.68}, "clean": {"r2SCAN": 3.55, "PBEsol": 3.62, "RPBE": 2.88, "r2SCAN+rVV10": 4.03}}, "peak_traction_GPa": {"with_guests": {"r2SCAN": 26.6, "PBEsol": 25.9, "RPBE": 22.1, "r2SCAN+rVV10": 27.7}, "clean": {"r2SCAN": 28.0, "PBEsol": 27.0, "RPBE": 22.9, "r2SCAN+rVV10": 29.0}}, "cut": {"bonds_broken_in_the_cell": "16 Ni–Al of 2.48 Å, 8 Ni–Ni of 2.86 Å, 8 Al–Al of 2.86 Å", "outermost_atoms": "4 Ni + 4 Al on both faces", "gap_between_its_atomic_planes_ang": 2.02}, "perfect_crystal_r2SCAN": {"space_group": "Pm-3m (221)", "conventional_cell_to_which_the_indices_refer": {"a_ang": 2.86}, "atoms": [{"element": "Ni", "neighbours_ang": "8 Al at 2.477, 6 Ni at 2.860", "bader_charge_e": -1.86}, {"element": "Al", "neighbours_ang": "8 Ni at 2.477, 6 Al at 2.860", "bader_charge_e": 1.86}]}, "guest_in_the_crystal_r2SCAN": {"distance_from_the_cut's_middle_ang": 1.04, "neighbours_ang": "4 Al at 2.571, 4 Al at 2.612, 2 Ni at 2.864, 4 Ni at 2.899", "bader_charge_e": -1.24, "expansion_along_the_normal_ang": 0.13, "starts_on_the_coarser_mesh": [{"start": "one of the search's", "ended": "as the one given"}], "structure": {"cell_ang": [[5.721, -4.045, 0.0], [5.721, 4.045, 0.0], [0.0, -2.023, 14.291]], "atoms_ang": ["Ni 0.000 2.030 1.056", "Al -1.480 0.005 1.131", "Ni 0.000 4.051 3.040", "Al -1.427 2.031 3.090", "Ni 0.000 6.072 5.110", "Al -1.423 4.043 5.105", "Ni 0.000 8.087 7.140", "Al -1.434 6.068 7.128", "Ni 0.000 10.107 9.209", "Al -1.431 8.097 9.161", "Ni 0.000 12.129 11.194", "Al -1.426 10.110 11.204", "Al -1.476 12.054 13.268", "Ni 2.861 2.027 1.055", "Al 1.480 0.005 1.131", "Ni 2.864 4.045 3.100", "Al 1.427 2.031 3.090", "Ni 2.864 6.065 5.116", "Al 1.423 4.043 5.105", "Ni 2.864 8.093 7.134", "Al 1.434 6.068 7.128", "Ni 2.864 10.113 9.149", "Al 1.431 8.097 9.161", "Ni 2.861 12.131 11.194", "Al 1.426 10.110 11.204", "Ni 2.864 14.158 13.270", "Al 1.476 12.054 13.268", "Ni 5.721 2.023 1.051", "Al 4.295 0.003 1.045", "Ni 5.721 4.041 3.119", "Al 4.290 2.016 3.088", "Ni 5.721 6.060 5.123", "Al 4.287 4.045 5.121", "Ni 5.721 8.098 7.126", "Al 4.298 6.070 7.144", "Ni 5.721 10.117 9.130", "Al 4.294 8.082 9.159", "Ni 5.721 12.135 11.198", "Al 4.241 10.108 11.118", "Ni 5.721 14.158 13.270", "Al 4.245 12.217 13.272", "Ni 8.581 2.027 1.055", "Al 7.147 0.003 1.045", "Ni 8.578 4.045 3.100", "Al 7.152 2.016 3.088", "Ni 8.578 6.065 5.116", "Al 7.155 4.045 5.121", "Ni 8.578 8.093 7.134", "Al 7.144 6.070 7.144", "Ni 8.578 10.113 9.149", "Al 7.148 8.082 9.159", "Ni 8.581 12.131 11.194", "Al 7.201 10.108 11.118", "Ni 8.578 14.158 13.270", "Al 7.197 12.217 13.272", "Nb 0.000 14.158 13.270"]}}, "guest_on_a_face_r2SCAN": {"face": "upper", "height_over_the_host's_outermost_atom_ang": 0.23, "neighbours_ang": "4 Al at 2.646, 2 Al at 2.757, 2 Ni at 2.765, 2 Ni at 3.100", "bader_charge_e": -0.28, "work_function_eV": {"upper_face": 4.51, "lower_face": 4.84}, "starts_on_the_coarser_mesh": [{"start": "one of the search's", "ended": "as the one given"}], "structure": {"cell_ang": [[5.721, -4.045, 0.0], [5.721, 4.045, 0.0], [0.0, 0.0, 24.6]], "atoms_ang": ["Ni 0.000 2.023 6.356", "Al -1.429 0.002 6.166", "Ni 0.000 4.050 8.296", "Al -1.429 2.023 8.256", "Ni 0.000 6.068 10.269", "Al -1.431 4.046 10.300", "Ni 0.000 8.091 12.318", "Al -1.431 6.068 12.318", "Ni 0.000 10.114 14.400", "Al -1.425 8.098 14.345", "Ni 0.000 12.123 16.402", "Al -1.458 10.114 16.379", "Al -1.503 11.993 18.508", "Ni 2.860 2.023 6.351", "Al 1.429 0.002 6.166", "Ni 2.860 4.046 8.295", "Al 1.429 2.023 8.256", "Ni 2.858 6.068 10.272", "Al 1.430 4.046 10.300", "Ni 2.860 8.091 12.318", "Al 1.430 6.068 12.318", "Ni 2.883 10.114 14.359", "Al 1.425 8.098 14.345", "Ni 2.860 12.136 16.339", "Al 1.458 10.114 16.379", "Ni 2.731 14.159 18.309", "Al 1.502 11.993 18.508", "Ni 5.721 2.023 6.349", "Al 4.291 -0.001 6.166", "Ni 5.721 4.042 8.296", "Al 4.289 2.023 8.253", "Ni 5.721 6.068 10.277", "Al 4.290 4.046 10.300", "Ni 5.721 8.091 12.318", "Al 4.290 6.068 12.318", "Ni 5.721 10.114 14.324", "Al 4.295 8.084 14.345", "Ni 5.721 12.150 16.402", "Al 4.325 10.114 16.362", "Ni 5.721 14.159 18.280", "Al 4.218 12.280 18.508", "Ni 8.581 2.023 6.351", "Al 7.150 -0.001 6.166", "Ni 8.581 4.046 8.295", "Al 7.152 2.023 8.253", "Ni 8.583 6.068 10.272", "Al 7.151 4.046 10.300", "Ni 8.581 8.091 12.318", "Al 7.151 6.068 12.318", "Ni 8.558 10.114 14.359", "Al 7.146 8.084 14.345", "Ni 8.581 12.136 16.339", "Al 7.116 10.114 16.362", "Ni 8.710 14.159 18.309", "Al 7.223 12.280 18.508", "Nb 0.000 14.159 18.739"]}}, "clean_slab_r2SCAN": {"work_function_eV": 4.87, "largest_move_from_the_crystal's_sites_ang": 0.11}, "rigid_opening_with_guests_r2SCAN": {"columns": ["opening_ang", "energy_J_per_m2", "traction_GPa"], "rows": ["0 | 0.0 | -0.18", "0.25 | 0.303 | 20.6", "0.45 | 0.785 | 26.2", "0.53 | 0.997 | 26.6", "0.65 | 1.315 | 26.0", "0.9 | 1.924 | 22.0", "1.4 | 2.755 | 11.8", "2.2 | 3.291 | 3.35", "apart | 3.538 | –"]}, "rigid_opening_clean_r2SCAN": {"columns": ["opening_ang", "energy_J_per_m2", "traction_GPa"], "rows": ["0 | 0.0 | 0.17", "0.25 | 0.322 | 21.9", "0.45 | 0.831 | 27.7", "0.52 | 1.025 | 28.0", "0.65 | 1.386 | 27.3", "0.9 | 2.027 | 23.4", "1.4 | 2.935 | 13.7", "2.2 | 3.5 | 3.41", "apart | 3.744 | –"]}, "run_times": ["r²SCAN relaxation of the crystal, in VASP (2 atoms): 230 s on 16 vCPUs (AMD EPYC).", "a search of cuts and their faces on the learned potential PET-MAD (14 atoms): 77 s on 16 vCPUs (AMD EPYC).", "r²SCAN relaxation of a slab, in VASP (14 atoms): 1,736 s on 16 vCPUs (AMD EPYC).", "r²SCAN trial of moments, in VASP (14 atoms): 523 s on 16 vCPUs (AMD EPYC).", "r²SCAN relaxation of a slab, from a shake, in VASP (14 atoms): 1,610 s on 16 vCPUs (AMD EPYC).", "a search of faces in a wider cell on the learned potential PET-MAD (56 atoms): 253 s on 16 vCPUs (Intel Xeon).", "r²SCAN relaxation of a slab, in VASP, 3 runs (56 atoms): 1,291 to 5,940 s each on 32 vCPUs (AMD EPYC).", "r²SCAN trial of moments, in VASP, 3 runs (56 atoms): 3,029 to 5,514 s each on 32 vCPUs (AMD EPYC, Intel Xeon).", "r²SCAN relaxation of a slab, from a shake, in VASP (56 atoms): 6,139 s on 32 vCPUs (AMD EPYC).", "a search of a guest's sites on the learned potential PET-MAD (56 atoms): 82 s on 16 vCPUs (Intel Xeon).", "r²SCAN single point of the closed cell, in VASP, 3 runs (56 atoms): 1,421 to 4,012 s each on 32 vCPUs (AMD EPYC, Intel Xeon).", "r²SCAN single point of a slab, in VASP, 4 runs (56 atoms): 3,327 to 17,424 s each on 32 vCPUs (AMD EPYC).", "r²SCAN single point of a partly opened cut, in VASP, 14 runs (56 atoms): 2,170 to 10,158 s each on 32 vCPUs (AMD EPYC, Intel Xeon).", "PBEsol relaxation of the crystal, in VASP (2 atoms): 21 s on 16 vCPUs (AMD EPYC).", "PBEsol single point of the closed cell, in VASP, 2 runs (56 atoms): 2,851 to 3,093 s each on 32 vCPUs (AMD EPYC, Intel Xeon).", "PBEsol single point of a slab, in VASP, 4 runs (56 atoms): 1,531 to 3,980 s each on 32 vCPUs (AMD EPYC, Intel Xeon).", "PBEsol single point of a partly opened cut, in VASP, 2 runs (56 atoms): 1,914 to 2,374 s each on 32 vCPUs (AMD EPYC).", "RPBE relaxation of the crystal, in VASP (2 atoms): 35 s on 16 vCPUs (AMD EPYC).", "RPBE single point of the closed cell, in VASP, 2 runs (56 atoms): 1,835 to 2,547 s each on 32 vCPUs (AMD EPYC, Intel Xeon).", "RPBE single point of a slab, in VASP, 4 runs (56 atoms): 2,106 to 2,854 s each on 32 vCPUs (AMD EPYC).", "RPBE single point of a partly opened cut, in VASP, 2 runs (56 atoms): 2,249 to 2,989 s each on 32 vCPUs (AMD EPYC).", "r²SCAN+rVV10 single point of the closed cell, in VASP, 2 runs (56 atoms): 1,613 to 4,152 s each on 32 vCPUs (AMD EPYC).", "r²SCAN+rVV10 single point of a slab, in VASP, 4 runs (56 atoms): 2,456 to 5,417 s each on 32 vCPUs (AMD EPYC, Intel Xeon).", "r²SCAN+rVV10 single point of a partly opened cut, in VASP, 2 runs (56 atoms): 2,231 to 4,356 s each on 32 vCPUs (AMD EPYC).", "r²SCAN relaxation of the crystal with its guest, in VASP (56 atoms): 4,130 s on 32 vCPUs (AMD EPYC)."]}